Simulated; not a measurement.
{"property": "nucleation of a metal on a surface: a small cluster, flat against heaped", "metal": "Ta", "atoms": 2, "substrate": "bare RuAl(110)", "series": ["Ta clusters on bare RuAl(110), by the number of atoms", "Clusters of 2 atoms on bare RuAl(110), by the metal", "Clusters of 2 Ta atoms, by the substrate"], "slab": "The slab was cut from the bulk crystal, with 4 atomic layers. The lowest 2 are held at the bulk's places. Its cell has 64 atoms. In r²SCAN+rVV10 this slab is slightly lower with weak magnetic moments, which may be an artefact of the functional.", "method": "Plane-wave PAW DFT, with a dipole correction, a 3×3 k-mesh and 0.15 eV of Gaussian smearing, from which the energies are extrapolated to none. PBEsol (cutoff 420 eV) chose the structures. r²SCAN+rVV10 (450 eV) and RPBE (420 eV) relaxed those again wherever they give a value, with no wider search. All are on r²SCAN+rVV10's lattice. In the DFT code each final energy had a search for lower electronic states with collinear spins, which doesn't try every magnetic order. There is no spin–orbit, zero-point or thermal term, and no vibrations were calculated. The free atom is in each method's lowest state, which needn't be the real atom's.", "search": "The learned potentials PET-MAD-S v1.6.0 and PET-OMat-S v1.0.0 (with D3) and a third one relaxed 350 random, grown and altered starts, and any that split or came within 4.3 Å of its periodic image was dropped. PBEsol at 420 eV on a 2×2 k-mesh shifted off Γ began to relax 8 of their low structures, and went on with 1, of which 1 had the full settings. A potential also chose some of the relaxations' steps, but every structure here ends on DFT's own forces (at most 0.06 eV/Å, or 0.08 in the other relaxed methods).", "definitions": "A cluster is heaped if an atom sits on top of others, or stands over 1.2 Å above one and clearly further from the slab, so an upright one counts. Any other is called flat, and can be tilted, puckered or even three-dimensional. Either may be a saddle. One under which a bond of the slab has parted counts apart, as reacted. Reactions, alloying and defects weren't searched for. But for their difference, the energies are of the lower of flat and heaped, and a positive binding is a gain.", "known_errors": "This method missed our own marks against measurements. In r²SCAN+rVV10, dimers' binding on metals had a median error of 47% (0.09 eV; always guessing the measured median gives 34%), too strong in 6 of 14, with the right sign in 10 of 11 changes over 0.1 eV. Lone atoms' binding, nearly all on metals, had a median error of 26% (0.53 eV; always guessing the measured median gives 15%), too strong in 21 of 26, with the right sign in 48 of 62 changes over 0.1 eV. Whether the flat cluster of six is the lower gave the observed wetting in 50 of 59 pairs, and wrongly said 'wets' in 9 and 'does not wet' in 0, while guessing that metals alone are wetted gets 50. No nitride, silica or passivated face was among these. A search of twice the effort from another seed, on 25 random pairs of this sort, ended over 0.1 eV lower for 8 of 129 structures and as much higher for 1 (by at most 1.2 eV, or 11% of that one's binding against free atoms). It found 6 forms that the first hadn't, and missed 3. With a denser mesh (and a metal one layer thicker) or a wider sheet, the binding per atom of 12 clusters of four against free atoms moved by at most 0.09 eV (2%). Heaped less flat moved by at most 0.11 eV (10% of its mean size), but for one case whose new search missed the lowest heap, by 2.0 eV.", "doubts": ["Some of these results are doubtful; see the notes after them."], "energies_eV": {"binding per atom, against lone adatoms": {"PBEsol": -0.28, "r²SCAN+rVV10": -0.27, "RPBE": -0.29}, "binding of the last atom, against a lone adatom": {"PBEsol": -0.57, "r²SCAN+rVV10": -0.53, "RPBE": -0.59}, "energy per atom over the bulk metal": {"PBEsol": 0.96, "r²SCAN+rVV10": 1.03, "RPBE": 1.05}, "binding per atom, against free atoms": {"PBEsol": 7.97, "r²SCAN+rVV10": 7.28, "RPBE": 6.42}}, "agreement_on_the_sign": {"binding per atom, against lone adatoms": "all 3 methods agree"}, "forms_not_found": {"heaped": "The potentials' search gave no heaped structure, so DFT tried none."}, "structures_in_PBEsol": {"surface_cell_ang": [[11.91, 0.0], [-5.95, 8.42]], "flat": {"shape": "a line", "raised_atoms": 0, "distances_between_neighbours_ang": [3.21], "each_atom's_nearest_in_the_slab_ang": ["Ru 2.27, Ru 2.38", "Ru 2.27, Ru 2.38"], "heights_over_the_clean_slab's_highest_atom_but_H_ang": [1.76, 1.76], "largest_move_of_a_slab_atom_but_H_ang": 0.13, "bader_charge_e": 0.49, "atoms'_Hirshfeld_moments_muB": [0.0, 0.0], "moment_of_the_cell_muB": 0.0, "work_function_eV": 3.62, "binding_within_the_cluster_lifted_off_and_frozen_eV": 2.33, "binding_of_that_frozen_cluster_to_the_slab_eV": 13.61, "distance_to_its_periodic_image_ang": 8.7, "atoms_from_its_middle_ang": ["Ta -1.61 0.00 0.00", "Ta 1.61 0.00 0.00"], "nearest_slab_atoms_ang": ["Ru 2.99 0.00 -1.80", "Ru -2.99 0.00 -1.80", "Ru 0.00 0.00 -1.75", "Al 1.49 -2.22 -1.71", "Al -1.49 2.22 -1.71", "Al 1.49 2.22 -1.71", "Al -1.49 -2.22 -1.71"]}}, "lone_adatom": {"binding_against_the_free_atom_eV": {"PBEsol": 8.25, "r²SCAN+rVV10": 7.54, "RPBE": 6.72}, "in_PBEsol": {"each_atom's_nearest_in_the_slab_ang": ["Ru 2.29, Ru 2.29"], "heights_over_the_clean_slab's_highest_atom_but_H_ang": [1.73], "largest_move_of_a_slab_atom_but_H_ang": 0.1, "bader_charge_e": 0.29, "atoms'_Hirshfeld_moments_muB": [0.0], "moment_of_the_cell_muB": 0.0, "work_function_eV": 4.07}}, "free_atom's_unpaired_electrons": {"PBEsol": 3.0, "r²SCAN+rVV10": 3.0, "RPBE": 3.0}, "bulk_metal_cohesive_energy_eV": {"PBEsol": 8.93, "r²SCAN+rVV10": 8.31, "RPBE": 7.48}, "clean_slab_in_PBEsol": {"work_function_eV": 4.78}, "notes_on_the_results": {"doubts": ["The program questioned the state or energy of the clean slab in r²SCAN+rVV10 (lower_energy_magnetic_state).", "The clean slab is magnetic in r²SCAN+rVV10, which may be an artefact, and the energies there include whatever of that magnetism the metal quenches."]}, "run_times": ["relaxations with a learned potential, and not DFT, 5 runs (65 to 66 atoms): 1 to 12 s each on one shared H100.", "search for a cluster's structures on the learned potential PET-MAD-S v1.6.0, 2 runs (65 to 66 atoms): 88 to 221 s each on 8 vCPUs (Intel Xeon).", "search for a cluster's structures on the learned potential PET-OMat-S v1.0.0, 2 runs (65 to 66 atoms): 108 to 186 s each on 8 vCPUs (AMD EPYC).", "PBEsol points of a first look at a cluster, in the DFT code, 6 runs (65 to 66 atoms): 9 to 11 s each on one H100.", "PBEsol points of a first look at a cluster (first steps chosen on PET-MAD-S v1.6.0, corrected to them), in the DFT code (66 atoms): 17 s on one H100.", "PBEsol points of a first look at a cluster (first steps chosen on PET-OMat-S v1.0.0, corrected to them), in the DFT code, 4 runs (65 to 66 atoms): 15 to 18 s each on one H100.", "PBEsol points that relax a cluster, with the search for lower states (first steps chosen on PET-OMat-S v1.0.0, corrected to them), in the DFT code, 2 runs (65 to 66 atoms): 23 s each on one H100.", "r²SCAN+rVV10 points that relax a cluster, with the search for lower states (first steps chosen on PET-OMat-S v1.0.0, corrected to them), in the DFT code, 2 runs (65 to 66 atoms): 51 to 64 s each on one H100.", "RPBE points that relax a cluster, with the search for lower states (first steps chosen on PET-OMat-S v1.0.0, corrected to them), in the DFT code, 2 runs (65 to 66 atoms): 25 to 26 s each on one H100.", "PBEsol single points of a cluster lifted off its slab, with the search for lower states, in the DFT code (2 atoms): 10 s on one H100.", "r²SCAN+rVV10 relaxation of a clean slab (64 atoms): 774 s on 16 vCPUs (AMD EPYC).", "PBEsol relaxation of a clean slab, 2 runs (64 atoms): 38 to 125 s each on 16 vCPUs (AMD EPYC).", "test of whether clusters break a slab's bonds, on the learned potential PET-MAD-S v1.6.0 (68 atoms): 135 s on 4 vCPUs (AMD EPYC).", "test of whether clusters break a slab's bonds, on the learned potential PET-OMat-S v1.0.0 (68 atoms): 75 s on 4 vCPUs (AMD EPYC).", "drawing of a cluster's random starts, 14 runs (65 to 70 atoms): 2 to 4 s each on 4 vCPUs (AMD EPYC, Intel Xeon).", "RPBE relaxation of a clean slab, 2 runs (64 atoms): 53 to 185 s each on 16 vCPUs (AMD EPYC, Intel Xeon).", "PBEsol single point of a clean slab, with the search for lower states, in the DFT code (64 atoms): 132 s on 16 vCPUs (AMD EPYC).", "PBEsol states of a free atom in the DFT code (1 atoms): 16 s on 8 vCPUs (AMD EPYC).", "PBEsol relaxation of a bulk metal in the DFT code (1 atoms): 8 s on 8 vCPUs (AMD EPYC).", "r²SCAN+rVV10 single point of a clean slab, with the search for lower states, in the DFT code (64 atoms): 672 s on 16 vCPUs (Intel Xeon).", "r²SCAN+rVV10 states of a free atom in the DFT code (1 atoms): 49 s on 8 vCPUs (AMD EPYC).", "r²SCAN+rVV10 relaxation of a bulk metal in the DFT code (1 atoms): 12 s on 8 vCPUs (AMD EPYC).", "RPBE single point of a clean slab, with the search for lower states, in the DFT code (64 atoms): 166 s on 16 vCPUs (Intel Xeon).", "RPBE states of a free atom in the DFT code (1 atoms): 17 s on 8 vCPUs (AMD EPYC).", "RPBE relaxation of a bulk metal in the DFT code (1 atoms): 9 s on 8 vCPUs (AMD EPYC)."]}